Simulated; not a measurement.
{"formula": "La2RhAg", "space_group": "P2_1/m", "property": "orbital make-up of the electronic states", "method": {"name": "r²SCAN, with Löwdin's projections of the states", "program": "our DFT code", "known_error": "In our tests on 61 crystals, our DFT code and VASP agreed within 0.05 eV on a centre and 1 point on a share nine times in ten, but another choice of orbitals often changes a share by 10 to 60% of itself, and typically moves a centre by 0.1 eV, or by 0.3 for an early metal's d and 0.7 for a metal's p."}, "notes": ["Our DFT code projects the states on free atoms' orbitals, made orthogonal by Löwdin's method, and our own script averages over energy, so counts and shares are approximate.", "A shell's centre is the mean energy of the middle 80% of its filled states, over all its element's atoms, and its marks are the means around their 10% and 90% points. Its count includes its share of the bonds, so a formally empty shell has one too.", "Energies are from the Fermi level, and states are counted down to −12 eV, or −17 for La 5d. A shell may have gaps between its marks, so its centre is a mean and needn't be a level. Weight in a distant band can pull a mark far out, and the centre too.", "Densities of states are of both spins, and are converged to about 5%, except beside narrow peaks and in dips. Those at the Fermi level are averaged over about 0.1 eV, so beside a steep edge they take in its tail.", "The rest of the states lies in shells that aren't named, such as most elements' outer s, or in no orbital, as between the atoms. Most metals' empty p shells aren't projected on, so their neighbours' counts and shares take in part of that weight.", "The d shell of La is wide enough to take in part of the neighbours' states, so its weight in the filled states and at the Fermi level can be too high.", "The f shell of La is empty in the free atom, so its count is mixed in from other states, and its weight in the filled states and at the Fermi level depends much on the projection."], "structure": {"cell": {"a": 6.117, "b": 4.498, "c": 8.284, "beta": 110.73}, "sites": [["La", "2e", 0.2164, 0.25, 0.1615], ["La", "2e", 0.2478, 0.25, 0.7237], ["Rh", "2e", 0.6969, 0.25, 0.0426], ["Ag", "2e", 0.6564, 0.25, 0.5362]], "relaxed_in": "r²SCAN", "starting_structure": "a guess, made by putting other elements into another crystal's structure, and relaxing or resizing it with learned potentials"}, "values": {"filled_shells": {"La 5d": {"electrons_per_atom": 2.1, "centre_eV": -1.98, "lower_mark_eV": -4.1, "upper_mark_eV": -0.3}, "La 4f": {"electrons_per_atom": 0.2, "centre_eV": -1.95, "lower_mark_eV": -3.8, "upper_mark_eV": -0.3}, "Rh 4d": {"electrons_per_atom": 8.3, "centre_eV": -2.54, "lower_mark_eV": -3.3, "upper_mark_eV": -1.8}, "Ag 4d": {"electrons_per_atom": 9.8, "centre_eV": -5.32, "lower_mark_eV": -5.8, "upper_mark_eV": -4.7}}, "states_at_the_fermi_level_per_eV_per_atom": 0.71, "mean_states_per_eV_per_atom_in_ranges_from_the_fermi_level": {"−1.5 to 0 eV": 0.5, "−0.3 to 0 eV": 0.67, "0 to 0.3 eV": 0.82, "0 to 1.5 eV": 1.09}, "shares_at_the_fermi_level_percent": {"La 5d": 64, "Rh 4d": 7, "La 4f": 5, "Ag 4d": 1, "the rest": 23}, "states_at_the_fermi_level_per_eV_per_atom_of_its_element": {"La 5d": 0.91, "La 4f": 0.077, "Rh 4d": 0.19, "Ag 4d": 0.03}}, "ground_state": {"method": "r²SCAN", "program": "our DFT code", "energy_above_hull_meV_per_atom": 0, "magnetic_order": "none"}, "notes_on_the_results": {"notes": ["Within 1.5 eV of the Fermi level the density of states, per eV and atom and averaged over about 0.1 eV, is highest (1.52) at the upper end of that range. Within 1.5 eV of the Fermi level it is lowest (0.12) at −1.00 eV."]}, "run_times": {"this_property": ["Our DFT code, r²SCAN single point with density of states (8 atoms, 240 k-points, 1,620-point k-mesh for the density of states): 40 s on 16 vCPUs (AMD EPYC)."]}}